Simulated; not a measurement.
{"film": "amorphous InGaZnO₄ of low density (5.24 g/cm³)", "defect": "one added Cl", "series": "Added Cl atoms in amorphous InGaZnO₄ of low density (5.24 g/cm³), from site to site", "method": "Plane-wave PAW DFT in our DFT code, at the one k-point (¼, ¼, ¼) and at the film's own fixed lattice. r²SCAN found the structures, with the middle of a smooth cutoff at 330 eV in the searches and then at 540 eV. HSE06, DD-PBE0 and HISS are single points at those structures, at 510 eV. DD-PBE0 has 1/ε∞ = 0.307 of exact exchange, by the film's calculated ε∞, and HISS is a double range-separated hybrid. An even number of electrons was relaxed without spin, and then tested for a lower magnetic state in r²SCAN, but not in the hybrids. \"HSE06, relaxed\" is no single point, but has each structure converged again in HSE06. At each charge DFT relaxed starting structures about the site. Where a first round of those gave a form of the wanted sort, with an even number of electrons, a learned potential proposed more. The lowest form of that sort was taken, which needn't be the lowest in the cell. Where hops were searched, it then settled, step by step, into any lower minimum that it reaches with its charge kept, either over less than 0.2 eV or, if that minimum is no hop away, by a way no higher than its lowest hop. The film wasn't annealed about it. Only the ion Cl⁻ was searched, between the film's atoms or in the place of an O that it pushes out. The first starts lay within about 3.5 Å of the chosen O, and were followed wherever they relaxed to. A hop moves the defect by over 1.5 Å, or changes which anions are bonded to each other. It keeps its charge all the way, and in r²SCAN has a barrier back of at least 0.15 eV. Ways on which the charge leaves for a band weren't aimed at, and don't count. A move of under 2.5 Å counts only if the ion both loses a metal and gains one. Changing places with an O was hardly searched. A hop may only cross the void that it's in, and leaving that can take several times as much, so the lowest doesn't show how mobile it is. A hop's barrier is r²SCAN's highest saddle over the start, with no zero-point energy or correction for images. Where it has several, those within 0.1 eV of that one were tested too, and some lower ones, as where its prefactor is large. Its rate adds the waiting time over any of them that lengthens the wait by a quarter or more in some method. An untested one may still be the slowest. A rate is along that one way, and counts no time in any minimum but the start. A hop's end may fall further. A single hop may be undone, so these aren't the activation energies of diffusion. Climbing-image nudged elastic bands (NEBs) ran towards the likeliest neighbouring minima. A saddle was sought at each hump, and any that converged was relaxed down both sides, until saddles, or NEBs with no hump, joined the two ends, or a few rounds had run. The lowest hops found are given, with each sort of end in turn. Rates are from harmonic transition-state theory with quantum modes and no thermal expansion, times Skodje and Truhlar's tunnelling factor for a parabolic barrier. A prefactor is one saddle's rate divided by exp(−barrier/kT), so it includes the zero-point energy, which the barrier leaves out. Every method's rate has r²SCAN's prefactor, in which any other mode within 15 cm⁻¹ of zero counts as 15. The modes are the whole cell's, at the lower cutoff. Structures and charges are r²SCAN's. A way that was still unjoined after a few rounds of NEBs was dropped, unless those put it under every joined hop, in which case more were run. In, Ga and Zn count as bonded to O, F or N within 2.65, 2.35 and 2.5 Å, and to Cl within 0.35 more. Two anions are bonded within 2.1 Å, or 2.3 with Cl. A metal's count of O leaves out an added O₂. Its bond to O is broken or made if it passes that length by 0.15 Å on both sides.", "film's_making": "The film is modelled by 8 cubic, periodic and stoichiometric cells of 168 atoms, with no surface and no hydrogen of their own. A learned potential cooled each from a melt, at 10 K/ps from 1,900 to 700 K, in a swollen box that it then released, which left it less dense, with wider voids. r²SCAN relaxed the cells to zero pressure, though a cube keeps a shear stress of about 1 GPa, and aged them: it put a vacancy (neutral, and +2) or a proton at each O, or a hydride beside each metal atom, relaxed, undid that and relaxed again, and kept any form that was over 0.04 eV lower with no O–O or metal–metal bond. A wider search can still find lower ones. A sputtered or ALD film isn't made so, and its structure may differ.", "known_errors": "At 14 sites of seven such defects in two compositions, r²SCAN's search was repeated with about twice the starts and paths. Two, of F and Cl in an O's place, found lower starts and hadn't ended. Of the others' 14 lowest barriers, eight stayed within 0.05 eV, and six fell, by 3 to 23%, so a lower hop is often missed. Converged again in cells four times as large, in r²SCAN at the lower cutoff, 13 barriers moved by 0.06 eV (root mean square; 4% of their mean), and one of them by about 20%. Another, which moves 26 atoms, didn't converge there. At the same structures, 94 r²SCAN barriers, none of them O₂'s, differed in VASP by 0.05 eV (root mean square; 4% of their mean), and the oxide ion's by 9%. Against the RPA at the same structures, 131 barriers of F, Cl, N₂ and the oxide ion differed by 8% in r²SCAN, 4% in HSE06, 5% in DD-PBE0 and 14% in HISS (root mean squares, over their mean of 1.3 eV). These defects' prefactors weren't tested, and nor was the harmonic approximation.", "lab_check": "We know of no measured barrier or rate that is surely this defect's, so these values are unchecked.", "cell": {"atoms": "In24 Ga24 Zn24 O96", "side_Å": 13.43, "film's_density_g/cm³": 5.24}, "site": "cell 1, site 110, an O that was chosen at random, apart from its cell's others", "charges": [{"charge": "−1", "start": {"it_is": "a chloride ion", "its_anions": [{"atom": "Cl", "its_metals_(and_how_many_O_each_has)": "Zn at 2.37 Å (3 O), Zn at 2.53 Å (3 O)", "Bader_charge_e": -0.68}]}, "search": "21 relaxations at neighbouring places, 36 NEBs and 22 saddles, some of which may be the same", "hops": [{"hop": "Cl moves to another place", "its_move_Å": 5.04, "its_metals": {"kept": "none", "lost": "Zn2", "gained": "In"}, "saddles_on_the_way": 1, "film's_change": {"furthest_move": "Cl by 5.04 Å", "move_over_0.5_Å": "1 Cl and 1 Zn", "bonds_made": "1 Zn–O"}, "saddle": {"its_unstable_mode_moves_most": "Cl", "its_anions": [{"atom": "Cl", "its_metals_(and_how_many_O_each_has)": "In at 2.37 Å (4 O), Zn at 2.45 Å (4 O), Zn at 2.47 Å (3 O)", "Bader_charge_e": -0.64}], "atoms_within_3.5_Å_of_the_moving_Cl_xyz": "Cl 0.00 0.00 0.00; In 0.49 -0.85 2.16; Zn -1.09 2.20 0.01; Zn 0.00 -0.16 -2.46; O -0.51 1.71 -1.86; O 0.85 -2.57 0.97; O 0.56 -1.96 -2.28; O -2.15 1.51 1.60; O 0.75 1.09 2.82; Ga 0.87 -3.06 -0.81", "imaginary_wavenumber_cm⁻¹": 104}, "end": {"it_is": "a chloride ion", "its_anions": [{"atom": "Cl", "its_metals_(and_how_many_O_each_has)": "In at 2.68 Å (5 O)", "Bader_charge_e": -0.72}]}, "end_over_the_start_eV": {"r²SCAN": 0.39, "HSE06": 0.47, "DD-PBE0": 0.5, "HISS": 0.57}, "barrier_eV": {"r²SCAN": 2.27, "HSE06": 2.29, "DD-PBE0": 2.26, "HISS": 2.28}, "barrier's_range_across_methods": {"eV": 0.03, "percent_of_their_mean": 1}, "zero-point_change_eV": 0.04, "rates": {"100 °C": {"prefactor_THz": 0.11, "log10_of_the_rate_per_second": {"r²SCAN": -19.6, "HSE06": -19.8, "DD-PBE0": -19.4, "HISS": -19.7}, "range_in_decades": 0.4}, "250 °C": {"prefactor_THz": 0.14, "log10_of_the_rate_per_second": {"r²SCAN": -10.7, "HSE06": -10.9, "DD-PBE0": -10.6, "HISS": -10.8}, "range_in_decades": 0.3}, "400 °C": {"prefactor_THz": 0.15, "log10_of_the_rate_per_second": {"r²SCAN": -5.8, "HSE06": -6.0, "DD-PBE0": -5.7, "HISS": -5.9}, "range_in_decades": 0.2}}, "notes": ["At the saddle, relaxing in HSE06 led to another structure, with a move of 0.7 Å, so that has no value.", "At the end, relaxing in HSE06 led to another structure, with a move of 0.7 Å, so that has no value."]}, {"hop": "Cl moves to another place", "its_move_Å": 5.6, "its_metals": {"kept": "none", "lost": "Zn2", "gained": "InZn"}, "saddles_on_the_way": 4, "film's_change": {"furthest_move": "Cl by 5.60 Å", "move_over_0.5_Å": "1 Cl, 9 O, 2 In, 3 Ga and 3 Zn", "bonds_broken": "4 In–O, 3 Ga–O and 2 Zn–O", "bonds_made": "2 In–O, 3 Ga–O and 2 Zn–O"}, "saddle": {"its_unstable_mode_moves_most": "Cl", "its_anions": [{"atom": "Cl", "its_metals_(and_how_many_O_each_has)": "Zn at 2.38 Å (4 O), Ga at 2.51 Å (4 O), In at 2.57 Å (4 O)", "Bader_charge_e": -0.68}], "atoms_within_3.5_Å_of_the_moving_Cl_xyz": "Cl 0.00 0.00 0.00; Zn -1.32 1.87 0.64; Ga 1.85 -1.55 0.70; In -0.06 -1.14 -2.31; O 1.14 -2.30 -0.91; O -0.11 1.91 2.10; O -2.02 1.93 -1.12; O 2.07 -0.57 2.23; Ga 1.09 0.85 2.91; O -2.08 -1.25 -2.13; O 3.19 -0.77 -0.35; Zn -2.94 0.27 -1.52", "imaginary_wavenumber_cm⁻¹": 83}, "end": {"it_is": "a chloride ion", "its_anions": [{"atom": "Cl", "its_metals_(and_how_many_O_each_has)": "Zn at 2.39 Å (3 O), In at 2.63 Å (4 O)", "Bader_charge_e": -0.67}]}, "end_over_the_start_eV": {"r²SCAN": 0.94, "HSE06": 0.87, "DD-PBE0": 0.92, "HISS": 1.0}, "barrier_eV": {"r²SCAN": 2.4, "HSE06": 2.46, "DD-PBE0": 2.45, "HISS": 2.48}, "barrier's_range_across_methods": {"eV": 0.08, "percent_of_their_mean": 3}, "zero-point_change_eV": 0.05, "rates": {"100 °C": {"prefactor_THz": 1.9, "log10_of_the_rate_per_second": {"r²SCAN": -20.2, "HSE06": -21.0, "DD-PBE0": -20.8, "HISS": -21.3}, "range_in_decades": 1.1}, "250 °C": {"prefactor_THz": 2.4, "log10_of_the_rate_per_second": {"r²SCAN": -10.7, "HSE06": -11.3, "DD-PBE0": -11.2, "HISS": -11.5}, "range_in_decades": 0.8}, "400 °C": {"prefactor_THz": 2.7, "log10_of_the_rate_per_second": {"r²SCAN": -5.5, "HSE06": -6.0, "DD-PBE0": -5.9, "HISS": -6.2}, "range_in_decades": 0.6}}, "notes": ["Much of the cell rearranges on the way, so its barrier and prefactor may depend strongly on the cell's size."]}], "barriers_of_the_other_hops_that_were_found,_in_r²SCAN_at_the_lower_cutoff_eV": [2.45, 2.46], "notes": ["At the start, relaxing in HSE06 led to another structure, with a move of 0.6 Å, so that has no value."]}], "note_on_the_runs": "A run of rough relaxations has up to four, with the time of all and the steps of the longest.", "run_times": ["rough r²SCAN relaxations of a search, in our DFT code, 6 runs (169 atoms): 215 to 1,406 s each on 4 vCPUs (AMD EPYC, Intel Xeon).", "rough r²SCAN bands, with their saddles and descents, in our DFT code, 36 runs (169 atoms): 292 to 10,194 s each on 4 vCPUs (AMD EPYC, Intel Xeon).", "r²SCAN saddle search and single point, in our DFT code, 2 runs (169 atoms): 309 to 383 s each on 8 vCPUs (AMD EPYC, Intel Xeon).", "single points in HSE06, DD-PBE0, HISS, with the search for lower states, in our DFT code, 4 runs (169 atoms): 41 to 57 s each on one H100.", "HSE06 saddle search and single point, in our DFT code, 2 runs (169 atoms): 50 to 86 s each on one H100.", "r²SCAN relaxation and single point, in our DFT code, 2 runs (169 atoms): 183 to 319 s each on 8 vCPUs (AMD EPYC, Intel Xeon).", "HSE06 relaxation and single point, in our DFT code, 2 runs (169 atoms): 32 to 40 s each on one H100.", "the whole cell's rough r²SCAN force constants, by finite differences, in our DFT code, 3 runs (169 atoms): 183 to 188 s each on one H100."]}